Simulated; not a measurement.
{"material": "F-43m AlAs(110) on Fm-3m HoN(100)", "family": "junctions of semiconductors and insulators", "design": {"substrate": "HoN", "film": "AlAs", "fit": 1}, "method": "One abrupt interface between two stoichiometric slabs in vacuum, at 0 K, with the film strained to the substrate. Indices are on the axes of each space group's standard setting. Each crystal was relaxed beforehand in r²SCAN+rVV10 in VASP. The learned potential PET-MAD ranked its faces and endings, and with D3 chose the arrangement, and but for magnetic metals and some other magnets set the film's thinning and inner displacements and each slab's far face, which DFT holds as they are. r²SCAN+rVV10 in our DFT code (PAW, 480 eV, dipole correction) relaxed up to 6 Å on each side of the interface, and the same atoms of each slab alone, for up to three pairs of endings. The values are those of the pair with the highest work of separation less the cost of its two cuts, which is the potential's less what the bare slabs gain in DFT. Band edges are those of the unstrained bulk crystals in HSE06, plus any spin–orbit shift from r²SCAN in VASP, lined up by the atoms' potentials in each slab's middle, and followed to the interface along any field there.", "check_against_measurements": {"summary": "The valence offsets were compared with published measurements on 103 pairs, whatever face was measured, and the conduction offsets on 40, many of them derived from measured gaps. They were 0.91 and 0.93 eV off (root mean square). Half of the valence offsets were within 0.38 eV, but 19 missed by over 1 eV, and the worst by 3.9 eV. Sorted afterwards, those with a face that is said to be made neutral by a partly filled plane, or with a warning of a field, did no better than predicting no change, and those with a gap of over 6 eV were about 1.2 eV off. The work and the dipole are unchecked. About a fifth of the library was added after this comparison: most of its magnets, ordered alloys and semimetals, every crystal of over 24 atoms, and those with Pr, Nd or a noble gas.", "properties": {"valence offset": {"bar": "missed, with a mean error in a change of 0.92 eV, against a bar of 0.35 and 1.76 for predicting no change", "least_change_taken_as_resolved": "0.95 eV"}, "conduction offset": {"bar": "missed, with a mean error in a change of 0.70 eV, against a bar of 0.35 and 1.42 for predicting no change", "least_change_taken_as_resolved": "0.95 eV"}}}, "known_limit": "Where our DFT code holds a lanthanide's 4f shell in the core, it uses pslibrary's PAW files with an added f projector. That projector was set by agreement with VASP, so a repeat in VASP isn't wholly independent. Our DFT code often warns that a k-mesh, which is shifted off Γ, lacks the crystal's symmetry. For 107 bulk crystals with that warning, the HSE06 gaps were within 0.1 eV of VASP's. Its effect on the slabs is untested.", "warnings": ["The 4f electrons of Ho are held in the core, as for a trivalent atom, by pslibrary's PAW files with an added f projector that was set by agreement with VASP.", "Nothing tests how far the two crystals would react in time, or whether this interface could be grown. Other faces, endings or oxygen contents can give very different values."], "substrate": {"formula": "HoN", "space_group": "Fm-3m", "lattice_lengths_A": [4.844, 4.844, 4.844], "face": "(100)", "cells_in_the_ending": 1, "outer_planes_before_relaxing": "HoN, HoN at 2.4 Å", "on_the_relaxed_bare_face": "each element's outermost atom lies at a depth of 0.0 Å for Ho and 0.0 Å for N", "hse06_gap_eV": 0.83, "r2scan_rvv10_gap_without_spin_orbit_coupling_eV": 0.37, "spin_orbit_coupling_included": true, "bare_ionisation_energy_eV": 3.91, "bare_electron_affinity_eV": 3.08}, "film": {"formula": "AlAs", "space_group": "F-43m", "lattice_lengths_A": [5.667, 5.667, 5.667], "face": "(110)", "cells_in_the_ending": 1, "outer_planes_before_relaxing": "AlAs, AlAs at 2.0 Å", "on_the_relaxed_bare_face": "each element's outermost atom lies at a depth of 0.0 Å for As and 0.7 Å for Al", "note": "The lattice lengths are the unstrained crystal's, and the bare levels the strained film's.", "hse06_gap_eV": 1.98, "r2scan_rvv10_gap_without_spin_orbit_coupling_eV": 1.76, "spin_orbit_coupling_included": true, "bare_ionisation_energy_eV": 5.83, "bare_electron_affinity_eV": 3.85}, "fit": "3 cells of AlAs(110) on 6 of HoN(100), with [1-1-2] along [011], in 70.4 Å² and 174 atoms; the film is strained by +4.7% and −1.3% in the plane and −0.6% along its normal", "values": {"valence_offset_eV": 0.2, "conduction_offset_eV": 1.35, "work_of_separation_J_per_m2": 0.89, "shortest_distance_across_A": 1.93, "interface_dipole_eV": 2.12, "alignment": "staggered (type II), with the lower conduction edge in HoN and the higher valence edge in AlAs"}, "standard_errors": {}, "definitions": {"valence_offset_eV": "The film's valence edge less the substrate's.", "conduction_offset_eV": "The film's conduction edge less the substrate's.", "work_of_separation_J_per_m2": "The energy to part the interface into two relaxed slabs, with the film still strained.", "shortest_distance_across_A": "The shortest distance between an atom of the substrate and one of the film.", "interface_dipole_eV": "How far joining raises the film's levels against the substrate's, from where a common vacuum level puts them."}, "search": ["the learned potential PET-MAD, with D3's dispersion, relaxed 32 placings, and has a work of separation of 1.01 J/m² for this one", "HoN ends, before relaxing and in one cell of its face, in HoN, HoN at 2.4 Å", "AlAs ends, before relaxing and in one cell of its face, in AlAs, AlAs at 2.0 Å", "the potential has no spin, and was given Y in place of Ho"], "other_endings": [], "bonding": "shortest distance across 1.93 Å (Al–N, the film's atom first); contacts within 1.17 times their covalent radii and 0.7 Å of both atoms' shortest: Al–N 2.8 per nm² at 1.93–1.96 Å, As–Ho 5.7 per nm² at 2.83–3.28 Å", "structure": {"cell_A": [[6.851, 0.0, 0.0], [0.0, 10.276, 0.0], [0.0, 0.0, 53.76]], "symbols": "Ho N Ho N Ho N Ho N Ho N Ho N Ho N Ho N Ho N Ho N Ho N Ho N Ho N Ho N Ho N Ho N Ho N Ho N Ho N Ho N Ho N Ho N Ho N Ho N Ho N Ho N Ho N Ho N Ho N Ho N Ho N Ho N Ho N Ho N Ho N Ho N Ho N Ho N Ho N Ho N Ho N Ho N Ho N Ho N Ho N Ho N Ho N Ho N Ho N Ho N Ho N Ho N Ho N Ho N Ho N Ho N Ho N Ho N Ho N Ho N Al As Al As Al As Al As Al As Al As Al As Al As Al As Al As Al As Al As Al As Al As Al As Al As Al As Al As Al As Al As Al As Al As Al As Al As Al As Al As Al As", "substrate_atoms": 120, "positions_from_the_learned_potential_A": [[1.71, 1.71, 6.6], [6.85, 3.42, 6.65], [0.0, 10.28, 9.0], [1.71, 1.71, 8.98], [1.71, 1.71, 11.47], [0.0, 0.0, 11.47], [0.0, 0.0, 13.89], [1.71, 1.71, 13.89], [1.71, 1.71, 16.31], [-0.0, 3.43, 16.31], [0.0, 0.0, 18.73], [1.71, 1.71, 18.73], [1.71, 1.71, 21.16], [0.0, 0.0, 21.16], [0.0, 0.0, 23.58], [1.71, 1.71, 23.58], [1.73, 1.72, 26.07], [6.82, 0.02, 26.11], [0.11, 10.21, 28.54], [1.69, 1.79, 28.33], [1.71, 5.14, 6.6], [6.85, 6.85, 6.65], [0.0, 3.43, 9.0], [1.71, 5.14, 8.98], [1.71, 5.14, 11.47], [-0.0, 3.43, 11.47], [-0.0, 3.43, 13.89], [1.71, 5.14, 13.89], [1.71, 5.14, 16.31], [-0.0, 6.85, 16.31], [-0.0, 3.43, 18.73], [1.71, 5.14, 18.73], [1.71, 5.14, 21.16], [-0.0, 3.43, 21.16], [-0.0, 3.43, 23.58], [1.71, 5.14, 23.58], [1.71, 5.14, 25.97], [6.84, 3.44, 26.08], [6.84, 3.39, 28.5], [1.65, 5.05, 29.04], [1.71, 8.56, 6.6], [6.85, 10.27, 6.65], [0.0, 6.85, 9.0], [1.71, 8.56, 8.98], [1.71, 8.56, 11.47], [-0.0, 6.85, 11.47], [-0.0, 6.85, 13.89], [1.71, 8.56, 13.89], [1.71, 8.56, 16.31], [-0.0, 10.28, 16.31], [-0.0, 6.85, 18.73], [1.71, 8.56, 18.73], [1.71, 8.56, 21.16], [-0.0, 6.85, 21.16], [-0.0, 6.85, 23.58], [1.71, 8.56, 23.58], [1.72, 8.55, 26.03], [0.03, 6.83, 26.06], [6.76, 6.88, 28.47], [1.78, 8.59, 28.28], [5.14, 1.71, 6.6], [3.42, 3.42, 6.65], [3.43, 10.28, 9.0], [5.13, 1.71, 8.98], [5.14, 1.71, 11.47], [3.43, -0.0, 11.47], [3.43, -0.0, 13.89], [5.14, 1.71, 13.89], [5.14, 1.71, 16.31], [3.43, 3.43, 16.31], [3.43, -0.0, 18.73], [5.14, 1.71, 18.73], [5.14, 1.71, 21.16], [3.43, -0.0, 21.16], [3.43, -0.0, 23.58], [5.14, 1.71, 23.58], [5.15, 1.7, 26.02], [3.48, 0.04, 26.04], [3.44, 10.23, 28.48], [5.24, 1.63, 28.86], [5.14, 5.14, 6.6], [3.42, 6.85, 6.65], [3.43, 3.43, 9.0], [5.13, 5.14, 8.98], [5.14, 5.14, 11.47], [3.43, 3.43, 11.47], [3.43, 3.43, 13.89], [5.14, 5.14, 13.89], [5.14, 5.14, 16.31], [3.43, 6.85, 16.31], [3.43, 3.43, 18.73], [5.14, 5.14, 18.73], [5.14, 5.14, 21.16], [3.43, 3.43, 21.16], [3.43, 3.43, 23.58], [5.14, 5.14, 23.58], [5.12, 5.13, 26.04], [3.42, 3.43, 26.14], [3.42, 3.46, 28.64], [5.07, 5.23, 28.26], [5.14, 8.56, 6.6], [3.42, 10.27, 6.65], [3.43, 6.85, 9.0], [5.13, 8.56, 8.98], [5.14, 8.56, 11.47], [3.43, 6.85, 11.47], [3.43, 6.85, 13.89], [5.14, 8.56, 13.89], [5.14, 8.56, 16.31], [3.43, 10.28, 16.31], [3.43, 6.85, 18.73], [5.14, 8.56, 18.73], [5.14, 8.56, 21.16], [3.43, 6.85, 21.16], [3.43, 6.85, 23.58], [5.14, 8.56, 23.58], [5.14, 8.57, 26.05], [3.37, 6.82, 26.06], [3.42, 6.88, 28.5], [5.11, 8.54, 28.37], [2.8, 8.68, 46.49], [0.72, 7.61, 47.16], [6.58, 8.42, 45.06], [4.29, 7.52, 44.96], [3.14, 8.45, 42.97], [0.84, 7.56, 43.0], [6.57, 8.44, 41.0], [4.29, 7.54, 41.0], [3.15, 8.44, 39.0], [0.86, 7.54, 39.0], [6.57, 8.44, 37.01], [4.29, 7.54, 37.01], [3.14, 8.45, 35.07], [0.87, 7.54, 35.06], [6.56, 8.5, 33.13], [4.36, 7.44, 33.14], [2.87, 8.63, 31.73], [0.79, 7.61, 31.16], [5.08, 1.83, 46.49], [3.01, 0.76, 47.16], [2.01, 1.57, 45.06], [6.58, 0.67, 44.96], [5.42, 1.6, 42.97], [3.13, 0.7, 43.0], [2.01, 1.59, 41.0], [6.57, 0.69, 41.0], [5.43, 1.59, 39.0], [3.14, 0.69, 39.0], [2.01, 1.59, 37.01], [6.57, 0.69, 37.01], [5.42, 1.56, 34.97], [3.11, 0.7, 35.03], [1.88, 1.62, 33.1], [6.47, 0.71, 32.87], [5.2, 1.7, 30.8], [2.98, 0.67, 31.2], [0.51, 5.25, 46.49], [5.29, 4.18, 47.16], [4.29, 5.0, 45.06], [2.01, 4.1, 44.96], [0.86, 5.02, 42.97], [5.41, 4.13, 43.0], [4.29, 5.01, 41.0], [2.0, 4.11, 41.0], [0.86, 5.01, 39.0], [5.43, 4.11, 39.0], [4.29, 5.01, 37.01], [2.0, 4.11, 37.01], [0.9, 5.01, 34.98], [5.47, 4.08, 35.06], [4.38, 4.91, 33.05], [2.06, 4.12, 32.95], [1.09, 5.14, 30.87], [5.5, 4.14, 31.07]], "relaxed_positions_A": [[1.71, 1.71, 6.6], [6.85, 3.42, 6.65], [0.0, 10.28, 9.0], [1.71, 1.71, 8.98], [1.71, 1.71, 11.47], [0.0, 0.0, 11.47], [0.0, 0.0, 13.89], [1.71, 1.71, 13.89], [1.71, 1.71, 16.31], [0.0, 3.43, 16.31], [0.0, 0.0, 18.73], [1.71, 1.71, 18.73], [1.71, 1.71, 21.16], [0.0, 0.0, 21.16], [0.0, 0.0, 23.58], [1.71, 1.71, 23.58], [1.74, 1.71, 26.03], [6.82, 0.01, 26.04], [0.13, 10.22, 28.46], [1.67, 1.8, 28.26], [1.71, 5.14, 6.6], [6.85, 6.85, 6.65], [0.0, 3.43, 9.0], [1.71, 5.14, 8.98], [1.71, 5.14, 11.47], [0.0, 3.43, 11.47], [0.0, 3.43, 13.89], [1.71, 5.14, 13.89], [1.71, 5.14, 16.31], [0.0, 6.85, 16.31], [0.0, 3.43, 18.73], [1.71, 5.14, 18.73], [1.71, 5.14, 21.16], [0.0, 3.43, 21.16], [0.0, 3.43, 23.58], [1.71, 5.14, 23.58], [1.7, 5.14, 25.93], [6.85, 3.44, 26.04], [6.86, 3.37, 28.42], [1.66, 5.03, 28.93], [1.71, 8.56, 6.6], [6.85, 10.27, 6.65], [0.0, 6.85, 9.0], [1.71, 8.56, 8.98], [1.71, 8.56, 11.47], [0.0, 6.85, 11.47], [0.0, 6.85, 13.89], [1.71, 8.56, 13.89], [1.71, 8.56, 16.31], [0.0, 10.28, 16.31], [0.0, 6.85, 18.73], [1.71, 8.56, 18.73], [1.71, 8.56, 21.16], [0.0, 6.85, 21.16], [0.0, 6.85, 23.58], [1.71, 8.56, 23.58], [1.7, 8.54, 25.99], [0.04, 6.83, 26.01], [6.71, 6.89, 28.41], [1.8, 8.64, 28.2], [5.14, 1.71, 6.6], [3.42, 3.42, 6.65], [3.43, 10.28, 9.0], [5.13, 1.71, 8.98], [5.14, 1.71, 11.47], [3.43, 0.0, 11.47], [3.43, 0.0, 13.89], [5.14, 1.71, 13.89], [5.14, 1.71, 16.31], [3.43, 3.43, 16.31], [3.43, 0.0, 18.73], [5.14, 1.71, 18.73], [5.14, 1.71, 21.16], [3.43, 0.0, 21.16], [3.43, 0.0, 23.58], [5.14, 1.71, 23.58], [5.15, 1.7, 25.99], [3.48, 0.04, 25.98], [3.44, 10.23, 28.4], [5.25, 1.62, 28.73], [5.14, 5.14, 6.6], [3.42, 6.85, 6.65], [3.43, 3.43, 9.0], [5.13, 5.14, 8.98], [5.14, 5.14, 11.47], [3.43, 3.43, 11.47], [3.43, 3.43, 13.89], [5.14, 5.14, 13.89], [5.14, 5.14, 16.31], [3.43, 6.85, 16.31], [3.43, 3.43, 18.73], [5.14, 5.14, 18.73], [5.14, 5.14, 21.16], [3.43, 3.43, 21.16], [3.43, 3.43, 23.58], [5.14, 5.14, 23.58], [5.12, 5.11, 26.01], [3.43, 3.43, 26.08], [3.42, 3.47, 28.56], [5.04, 5.29, 28.2], [5.14, 8.56, 6.6], [3.42, 10.27, 6.65], [3.43, 6.85, 9.0], [5.13, 8.56, 8.98], [5.14, 8.56, 11.47], [3.43, 6.85, 11.47], [3.43, 6.85, 13.89], [5.14, 8.56, 13.89], [5.14, 8.56, 16.31], [3.43, 10.28, 16.31], [3.43, 6.85, 18.73], [5.14, 8.56, 18.73], [5.14, 8.56, 21.16], [3.43, 6.85, 21.16], [3.43, 6.85, 23.58], [5.14, 8.56, 23.58], [5.14, 8.59, 25.99], [3.36, 6.83, 26.01], [3.42, 6.9, 28.38], [5.1, 8.54, 28.29], [2.81, 8.64, 46.42], [0.73, 7.57, 47.09], [6.59, 8.39, 44.99], [4.3, 7.49, 44.89], [3.15, 8.41, 42.9], [0.85, 7.52, 42.93], [6.58, 8.4, 40.92], [4.3, 7.51, 40.92], [3.16, 8.4, 38.93], [0.87, 7.51, 38.93], [6.58, 8.4, 36.94], [4.3, 7.51, 36.94], [3.14, 8.42, 34.99], [0.87, 7.5, 34.99], [6.57, 8.45, 33.06], [4.36, 7.4, 33.05], [2.88, 8.59, 31.61], [0.79, 7.56, 31.08], [5.09, 1.79, 46.42], [3.02, 0.72, 47.09], [2.02, 1.54, 44.99], [6.59, 0.64, 44.89], [5.43, 1.56, 42.9], [3.13, 0.67, 42.93], [2.01, 1.55, 40.92], [6.58, 0.65, 40.92], [5.44, 1.55, 38.93], [3.15, 0.65, 38.93], [2.01, 1.55, 36.94], [6.58, 0.65, 36.94], [5.44, 1.53, 34.89], [3.12, 0.66, 34.96], [1.9, 1.58, 33.02], [6.47, 0.67, 32.78], [5.19, 1.68, 30.69], [2.99, 0.64, 31.1], [0.52, 5.22, 46.42], [5.3, 4.15, 47.09], [4.3, 4.96, 44.99], [2.02, 4.06, 44.89], [0.87, 4.99, 42.9], [5.42, 4.1, 42.93], [4.3, 4.98, 40.92], [2.01, 4.08, 40.92], [0.87, 4.98, 38.93], [5.44, 4.08, 38.93], [4.3, 4.98, 36.94], [2.01, 4.08, 36.94], [0.91, 4.97, 34.9], [5.48, 4.04, 34.99], [4.39, 4.86, 32.98], [2.06, 4.08, 32.85], [1.1, 5.12, 30.77], [5.52, 4.08, 31.0]], "largest_force_eV_per_A": 0.02}, "run_times": ["structure search with the learned potential PET-MAD and D3 (174 atoms): 231 s on 16 vCPUs (AMD EPYC).", "r²SCAN+rVV10 potentials and edges of a bulk crystal in our DFT code, 2 runs (2 atoms): 4 to 5 s each on 16 vCPUs (AMD EPYC).", "HSE06 band edges of a bulk crystal in our DFT code (2 atoms): 7 s on 16 vCPUs (AMD EPYC).", "HSE06 band edges of a bulk crystal in our DFT code (2 atoms): 6 s on 16 vCPUs (AMD EPYC).", "r²SCAN+rVV10 relaxation of a slab in our DFT code, 3 runs (54 to 174 atoms): 52 to 399 s each on 16 vCPUs (Intel Xeon).", "r²SCAN+rVV10 single point of a slab in our DFT code, 3 runs (54 to 174 atoms): 30 to 227 s each on 16 vCPUs (Intel Xeon)."]}